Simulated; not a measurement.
{"series": "Pairs of Sn on a site of Ga with a defect between the sites in wurtzite GaN, at the charge 0", "what_changes": "the partner", "about": "These values are gathered from the members' own records, and the series may have further members that aren't given here. A pair of members is compared in the methods that have both. The methods disagree on it if two put it in opposite orders, each by more than any stated margin, and it's otherwise too close to tell if one is within that margin. Signs are counted likewise. A percentage is null where the mean size is within the margin. Agreement between methods doesn't show that they're right.", "quantities": [{"quantity": "the relaxation volume, in Å³", "methods_and_checks": ["Plane-wave PAW DFT, from supercells' stresses, with each method on its own lattice. Against measurements, and as a share of their mean size, HSE06 missed the volumes of 12 dopants in Si, Ge, GaAs and diamond by 20% on average, the pressure shifts of 16 levels in Si, Ge, GaAs and InP by 19%, and the traceless dipoles of 6 defects in Si and diamond by 26%, with every clear sign right. Most of those levels' shifts are largely the band's own. No other host was checked, and so no oxide or nitride."], "members": [{"member": "an interstitial F", "HSE06": 13.9, "DD-r²SCAN": 13.8, "r²SCAN": 14.3}, {"member": "an interstitial H", "HSE06": 9.4, "DD-r²SCAN": 9.4, "r²SCAN": 9.7}, {"member": "an interstitial N", "HSE06": 17.4, "DD-r²SCAN": 17.2, "r²SCAN": 17.9}], "agreement": {"margin": 0.7, "all methods": {"on_each_member's_sign": {"agree": 3, "disagree": 0}, "on_each_pair's_order": {"agree": 3, "disagree": 0}}, "DD-r²SCAN against HSE06": {"on_each_member's_sign": {"agree": 3, "disagree": 0}, "on_each_pair's_order": {"agree": 3, "disagree": 0}, "mean_difference": -0.1, "mean_absolute_difference_as_percent_of_the_mean_size": 0.7, "mean_absolute_difference_in_changes_between_members_as_percent_of_their_mean_size": 2.5}, "r²SCAN against HSE06": {"on_each_member's_sign": {"agree": 3, "disagree": 0}, "on_each_pair's_order": {"agree": 3, "disagree": 0}, "mean_difference": 0.4, "mean_absolute_difference_as_percent_of_the_mean_size": 2.9, "mean_absolute_difference_in_changes_between_members_as_percent_of_their_mean_size": 2.5}}}]}